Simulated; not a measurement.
{"property": "nucleation of a metal on a surface: a small cluster, flat against heaped", "metal": "Mg", "atoms": 2, "substrate": "bare GaAs(110)", "series": ["Mg clusters on bare GaAs(110), by the number of atoms", "Clusters of 2 atoms on bare GaAs(110), by the metal", "Clusters of 2 Mg atoms, by the substrate"], "slab": "The slab was cut from the bulk crystal, with 5 atomic layers and a bare, relaxed back. The lowest 2 are held. Its cell has 60 atoms.", "method": "Plane-wave PAW DFT, with a dipole correction, a 2×2 k-mesh shifted off Γ and 0.03 eV of Gaussian smearing, from which the energies are extrapolated to none. r²SCAN+rVV10 (cutoff 450 eV) chose the structures. PBEsol (420 eV) and rev-vdW-DF2 (420 eV) relaxed those again wherever they give a value, with no wider search. All are on r²SCAN+rVV10's lattice. HSE06+D3(BJ) (420 eV) gives single points on r²SCAN+rVV10's structures. In the DFT code each final energy had a search for lower electronic states with collinear spins, which doesn't try every magnetic order. There is no spin–orbit, zero-point or thermal term, and no vibrations were calculated. The free atom is in each method's lowest state, which needn't be the real atom's.", "search": "The learned potentials PET-MAD-S v1.6.0 and PET-OMat-S v1.0.0 (with D3) and a third one relaxed 350 random, grown and altered starts, and any that split or came within 4.3 Å of its periodic image was dropped. r²SCAN+rVV10 at 450 eV on a 1×1 k-mesh shifted off Γ began to relax 13 of their low structures, and went on with 7, of which 4 had the full settings. A potential also chose some of the relaxations' steps, but every structure here ends on DFT's own forces (at most 0.06 eV/Å, or 0.08 in the other relaxed methods).", "definitions": "A cluster is heaped if an atom sits on top of others, or stands over 1.2 Å above one and clearly further from the slab, so an upright one counts. Any other is called flat, and can be tilted, puckered or even three-dimensional. Either may be a saddle. One under which a bond of the slab has parted counts apart, as reacted. Reactions, alloying and defects weren't searched for. But for their difference, the energies are of the lower of flat and heaped, and a positive binding is a gain.", "known_errors": "This method missed our own marks against measurements. In r²SCAN+rVV10, dimers' binding on metals had a median error of 47% (0.09 eV; always guessing the measured median gives 34%), too strong in 6 of 14, with the right sign in 10 of 11 changes over 0.1 eV. Lone atoms' binding, nearly all on metals, had a median error of 26% (0.53 eV; always guessing the measured median gives 15%), too strong in 21 of 26, with the right sign in 48 of 62 changes over 0.1 eV. Whether the flat cluster of six is the lower gave the observed wetting in 50 of 59 pairs, and wrongly said 'wets' in 9 and 'does not wet' in 0, while guessing that metals alone are wetted gets 50. No nitride, silica or passivated face was among these. A search of twice the effort from another seed, on 25 random pairs of this sort, ended over 0.1 eV lower for 8 of 129 structures and as much higher for 1 (by at most 1.2 eV, or 11% of that one's binding against free atoms). It found 6 forms that the first hadn't, and missed 3. With a denser mesh (and a metal one layer thicker) or a wider sheet, the binding per atom of 12 clusters of four against free atoms moved by at most 0.09 eV (2%). Heaped less flat moved by at most 0.11 eV (10% of its mean size), but for one case whose new search missed the lowest heap, by 2.0 eV.", "energies_eV": {"heaped less flat, for the whole cluster (positive if flat is lower)": {"r²SCAN+rVV10": 0.84, "PBEsol": 0.8, "rev-vdW-DF2": 0.57, "HSE06+D3(BJ)": 0.73}, "binding per atom, against lone adatoms": {"r²SCAN+rVV10": -0.17, "PBEsol": -0.13, "rev-vdW-DF2": -0.16, "HSE06+D3(BJ)": -0.14}, "binding of the last atom, against a lone adatom": {"r²SCAN+rVV10": -0.34, "PBEsol": -0.27, "rev-vdW-DF2": -0.32, "HSE06+D3(BJ)": -0.28}, "energy per atom over the bulk metal": {"r²SCAN+rVV10": 0.35, "PBEsol": 0.33, "rev-vdW-DF2": 0.24}, "binding per atom, against free atoms": {"r²SCAN+rVV10": 1.46, "PBEsol": 1.39, "rev-vdW-DF2": 1.13, "HSE06+D3(BJ)": 1.46}}, "agreement_on_the_sign": {"heaped less flat, for the whole cluster (positive if flat is lower)": "all 4 methods agree", "binding per atom, against lone adatoms": "all 4 methods agree"}, "structures_in_r²SCAN+rVV10": {"surface_cell_ang": [[11.98, 0.0], [0.0, 11.3]], "flat": {"shape": "a line", "raised_atoms": 0, "distances_between_neighbours_ang": [3.04], "each_atom's_nearest_in_the_slab_ang": ["Ga 2.58, As 2.81", "As 2.58, Ga 2.66"], "heights_over_the_clean_slab's_highest_atom_but_H_ang": [1.0, 0.69], "largest_move_of_a_slab_atom_but_H_ang": 0.73, "bader_charge_e": 2.55, "atoms'_Hirshfeld_moments_muB": [0.0, 0.0], "moment_of_the_cell_muB": 0.0, "highest_filled_and_lowest_empty_level_on_the_mesh_from_the_vacuum_eV": [-4.42, -3.35], "binding_within_the_cluster_lifted_off_and_frozen_eV": 0.05, "binding_of_that_frozen_cluster_to_the_slab_eV": 2.88, "distance_to_its_periodic_image_ang": 9.0, "atoms_from_its_middle_ang": ["Mg -1.48 0.30 0.15", "Mg 1.48 -0.30 -0.15"], "nearest_slab_atoms_ang": ["Ga -3.24 1.89 -0.87", "As 2.83 -2.35 -0.99", "Ga 0.69 2.07 -1.06", "As -1.18 -2.26 -0.95", "As 0.79 0.49 -3.06", "Ga 2.78 -0.96 -3.13", "As -1.27 3.47 -0.83"]}, "heaped": {"shape": "a line", "raised_atoms": 1, "distances_between_neighbours_ang": [3.05], "each_atom's_nearest_in_the_slab_ang": ["As 3.92", "Ga 2.62, As 2.81, As 2.83"], "heights_over_the_clean_slab's_highest_atom_but_H_ang": [3.37, 0.98], "largest_move_of_a_slab_atom_but_H_ang": 0.71, "bader_charge_e": 1.38, "atoms'_Hirshfeld_moments_muB": [0.0, 0.0], "moment_of_the_cell_muB": 0.0, "highest_filled_and_lowest_empty_level_on_the_mesh_from_the_vacuum_eV": [-4.34, -3.09], "binding_within_the_cluster_lifted_off_and_frozen_eV": 0.05, "binding_of_that_frozen_cluster_to_the_slab_eV": 2.03, "distance_to_its_periodic_image_ang": 9.7, "atoms_from_its_middle_ang": ["Mg -0.07 -0.95 1.19", "Mg 0.07 0.95 -1.19"], "nearest_slab_atoms_ang": ["Ga 0.05 3.35 -2.24", "As 2.00 -0.79 -2.27", "As -1.89 -0.79 -2.27", "As 0.06 2.02 -4.39"]}}, "states_in_HSE06+D3(BJ)": {"flat": {"moment_of_the_cell_muB": 0.0, "highest_filled_and_lowest_empty_level_on_the_mesh_from_the_vacuum_eV": [-4.53, -3.18]}, "heaped": {"moment_of_the_cell_muB": 0.0, "highest_filled_and_lowest_empty_level_on_the_mesh_from_the_vacuum_eV": [-4.46, -2.92]}, "clean slab": {"band_edges_from_the_vacuum_on_a_2x2_mesh_through_Gamma_eV": [-5.33, -4.0]}, "D3's_part_of_heaped_less_flat_which_can_jump_with_coordination_eV": 0.13}, "lone_adatom": {"binding_against_the_free_atom_eV": {"r²SCAN+rVV10": 1.63, "PBEsol": 1.52, "rev-vdW-DF2": 1.29, "HSE06+D3(BJ)": 1.6}, "in_r²SCAN+rVV10": {"each_atom's_nearest_in_the_slab_ang": ["Ga 2.59, As 2.75, As 2.75"], "heights_over_the_clean_slab's_highest_atom_but_H_ang": [0.79], "largest_move_of_a_slab_atom_but_H_ang": 0.73, "bader_charge_e": 1.38, "atoms'_Hirshfeld_moments_muB": [0.0], "moment_of_the_cell_muB": 0.0, "highest_filled_and_lowest_empty_level_on_the_mesh_from_the_vacuum_eV": [-4.75, -3.52]}}, "free_atom's_unpaired_electrons": {"r²SCAN+rVV10": 0.0, "PBEsol": 0.0, "rev-vdW-DF2": 0.0, "HSE06+D3(BJ)": 0.0}, "bulk_metal_cohesive_energy_eV": {"r²SCAN+rVV10": 1.82, "PBEsol": 1.72, "rev-vdW-DF2": 1.37}, "clean_slab_in_r²SCAN+rVV10": {"band_edges_from_the_vacuum_on_a_2x2_mesh_through_Gamma_eV": [-5.17, -4.16]}, "run_times": ["relaxations with a learned potential, and not DFT, 4 runs (61 to 62 atoms): 1 to 8 s each on one shared H100.", "search for a cluster's structures on the learned potential PET-MAD-S v1.6.0, 2 runs (61 to 62 atoms): 138 to 324 s each on 8 vCPUs (AMD EPYC, Intel Xeon).", "search for a cluster's structures on the learned potential PET-OMat-S v1.0.0, 2 runs (61 to 62 atoms): 110 to 246 s each on 8 vCPUs (AMD EPYC, Intel Xeon).", "r²SCAN+rVV10 points of a first look at a cluster, in the DFT code, 7 runs (61 to 62 atoms): 9 to 23 s each on one H100.", "r²SCAN+rVV10 points of a first look at a cluster (first steps chosen on PET-MAD-S v1.6.0, corrected to them), in the DFT code, 4 runs (61 to 62 atoms): 19 to 21 s each on one H100.", "r²SCAN+rVV10 points of a first look at a cluster (first steps chosen on PET-OMat-S v1.0.0, corrected to them), in the DFT code, 7 runs (61 to 62 atoms): 17 to 31 s each on one H100.", "r²SCAN+rVV10 points that relax a cluster, in the DFT code, 2 runs (62 atoms): 8 to 11 s each on one H100.", "r²SCAN+rVV10 points that relax a cluster (first steps chosen on PET-MAD-S v1.6.0, corrected to them), in the DFT code, 2 runs (61 to 62 atoms): 15 to 24 s each on one H100.", "r²SCAN+rVV10 points that relax a cluster (first steps chosen on PET-OMat-S v1.0.0, corrected to them), in the DFT code, 4 runs (61 to 62 atoms): 13 to 21 s each on one H100.", "r²SCAN+rVV10 points that relax a cluster, with the search for lower states, in the DFT code, 2 runs (62 atoms): 21 to 22 s each on one H100.", "r²SCAN+rVV10 points that relax a cluster, with the search for lower states (first steps chosen on PET-MAD-S v1.6.0, corrected to them), in the DFT code, 2 runs (61 to 62 atoms): 22 to 60 s each on one H100.", "r²SCAN+rVV10 points that relax a cluster, with the search for lower states (first steps chosen on PET-OMat-S v1.0.0, corrected to them), in the DFT code, 2 runs (61 to 62 atoms): 22 to 30 s each on one H100.", "PBEsol points that relax a cluster, with the search for lower states (first steps chosen on PET-MAD-S v1.6.0, corrected to them), in the DFT code (62 atoms): 24 s on one H100.", "rev-vdW-DF2 points that relax a cluster, with the search for lower states (first steps chosen on PET-MAD-S v1.6.0, corrected to them), in the DFT code (62 atoms): 28 s on one H100.", "HSE06+D3(BJ) single point of a cluster on its slab, with the search for lower states, in the DFT code, 3 runs (61 to 62 atoms): 39 to 45 s each on one H100.", "r²SCAN+rVV10 single points of a cluster lifted off its slab, with the search for lower states, in the DFT code, 2 runs (2 atoms): 10 to 13 s each on one H100.", "PBEsol points that relax a cluster, with the search for lower states (first steps chosen on PET-OMat-S v1.0.0, corrected to them), in the DFT code, 2 runs (61 to 62 atoms): 19 to 21 s each on one H100.", "rev-vdW-DF2 points that relax a cluster, with the search for lower states (first steps chosen on PET-OMat-S v1.0.0, corrected to them), in the DFT code, 2 runs (61 to 62 atoms): 22 to 31 s each on one H100.", "r²SCAN+rVV10 relaxation of a clean slab (60 atoms): 111 s on 16 vCPUs (AMD EPYC).", "test of whether clusters break a slab's bonds, on the learned potential PET-MAD-S v1.6.0 (64 atoms): 134 s on 4 vCPUs (AMD EPYC).", "test of whether clusters break a slab's bonds, on the learned potential PET-OMat-S v1.0.0 (64 atoms): 122 s on 4 vCPUs (AMD EPYC).", "drawing of a cluster's random starts, 14 runs (61 to 66 atoms): 3 to 4 s each on 4 vCPUs (AMD EPYC).", "PBEsol relaxation of a clean slab, 2 runs (60 atoms): 14 to 120 s each on 16 vCPUs (AMD EPYC).", "rev-vdW-DF2 relaxation of a clean slab, 2 runs (60 atoms): 21 to 249 s each on 16 vCPUs (AMD EPYC, Intel Xeon).", "r²SCAN+rVV10 single point of a clean slab, with the search for lower states, in the DFT code (60 atoms): 86 s on 16 vCPUs (AMD EPYC).", "r²SCAN+rVV10 states of a free atom in the DFT code (1 atoms): 36 s on 8 vCPUs (AMD EPYC).", "r²SCAN+rVV10 relaxation of a bulk metal in the DFT code (2 atoms): 15 s on 8 vCPUs (AMD EPYC).", "r²SCAN+rVV10 single point of a clean slab, for its band edges, in the DFT code (60 atoms): 9 s on one H200.", "PBEsol single point of a clean slab, with the search for lower states, in the DFT code (60 atoms): 54 s on 16 vCPUs (AMD EPYC).", "PBEsol states of a free atom in the DFT code (1 atoms): 6 s on 8 vCPUs (AMD EPYC).", "PBEsol relaxation of a bulk metal in the DFT code (2 atoms): 7 s on 8 vCPUs (AMD EPYC).", "rev-vdW-DF2 single point of a clean slab, with the search for lower states, in the DFT code (60 atoms): 70 s on 16 vCPUs (AMD EPYC).", "rev-vdW-DF2 states of a free atom in the DFT code (1 atoms): 15 s on 8 vCPUs (AMD EPYC).", "rev-vdW-DF2 relaxation of a bulk metal in the DFT code (2 atoms): 13 s on 8 vCPUs (AMD EPYC).", "HSE06+D3(BJ) single point of a clean slab, with the search for lower states, in the DFT code (60 atoms): 43 s on one H200.", "HSE06+D3(BJ) states of a free atom in the DFT code (1 atoms): 37 s on 8 vCPUs (AMD EPYC 9755).", "HSE06+D3(BJ) single point of a clean slab, for its band edges, in the DFT code (60 atoms): 15 s on one H200."]}